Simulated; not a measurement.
{"title": "A molecule breaks one of a surface atom's bonds (the etchant: H₂O; the proton's relay: none; the surface: Ge(111), with one Cl on each top Ge atom; the site: 1; the bond: to *Ge (a back bond); the atom's end groups: Cl₃; the atom's bonds to the solid: 1; the earlier steps: 2 × Cl₂)", "sort": "a molecule breaks one of a surface atom's bonds", "series": [{"series": "A molecule breaks one of a surface atom's bonds (the proton's relay: none; the surface: Ge(111), with one Cl on each top Ge atom; the site: 1; the bond: to *Ge (a back bond); the atom's end groups: Cl₃; the atom's bonds to the solid: 1; the earlier steps: 2 × Cl₂)", "what_changes": "the etchant", "here": "H₂O"}, {"series": "A molecule breaks one of a surface atom's bonds (the etchant: H₂O; the proton's relay: none; the atom's end groups: Cl₃; the atom's bonds to the solid: 1; the earlier steps: 2 × Cl₂; the kind of bond: one to the solid)", "what_changes": "the surface and its site", "here": "Ge(111), with one Cl on each top Ge atom; site 1; (*Ge)GeCl₃; bond to *Ge (a back bond)"}, {"series": "A molecule breaks one of a surface atom's bonds (the etchant: H₂O; the proton's relay: none; the surface: Ge(111), with one Cl on each top Ge atom; the site: 1; the atom's end groups at first: Cl; the kind of bond: one to the solid; the earlier steps' gas: Cl₂)", "what_changes": "the number of earlier steps on that atom", "here": "2, (*Ge)GeCl₃, bond to *Ge (a back bond)"}, {"series": "A molecule breaks one of a surface atom's bonds (the etchant: H₂O; the proton's relay: none; the surface: Ge(111), with one X on each top Ge atom; the site: 1; the bond: to *Ge (a back bond); the atom's end groups: X₃; the atom's bonds to the solid: 1; the earlier steps: 2 × X₂)", "what_changes": "the halogen X", "here": "Cl"}], "method": "The structures were to be converged with r²SCAN+rVV10 on a slab, in VASP 6.6.1, after any search for them with a learned potential.", "no_result": "The step wasn't searched, since the product of the earlier step (*Ge)₃GeCl + Cl₂(g) → (*Ge)₂GeCl₂ + *GeCl rearranged as it relaxed. ", "run_times": ["search for the lowest product with the learned potential PET-MAD and D3(BJ), 2 runs (74 atoms): 146 to 194 s each on 16 vCPUs (Intel Xeon).", "r²SCAN+rVV10 relaxation in VASP, with the learned potential PET-MAD choosing the steps, 3 runs (72 to 74 atoms): 608 to 1,222 s each on 16 vCPUs (AMD EPYC, Intel Xeon).", "r²SCAN+rVV10 single point in VASP, after a rough start in RPBE, 3 runs (72 to 74 atoms): 305 to 633 s each on 32 vCPUs (AMD EPYC).", "r²SCAN+rVV10 relaxation of a molecule in VASP, with the learned potential PET-MAD choosing the steps (2 atoms): 92 s on 8 vCPUs (AMD EPYC).", "r²SCAN+rVV10 single point of a molecule in VASP, after a rough start in RPBE (2 atoms): 130 s on 8 vCPUs (AMD EPYC)."]}